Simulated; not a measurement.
{"series": "Thermal ALD from Mo(CO)6 and SiH4 and then H2", "what_changes": "the film or its face", "about": "These values are gathered from the members' own records, and the series may have further members that aren't given here. A pair of members is compared in the methods that have both. The methods disagree on it if two put it in opposite orders, each by more than any stated margin, and it's otherwise too close to tell if one is within that margin. Signs are counted likewise. A percentage is null where the mean size is within the margin. Agreement between methods doesn't show that they're right.", "quantities": [{"quantity": "the lowest temperature at which the precursor by itself goes on depositing its metal, or a carbide, nitride, oxide or phosphide of it, in K", "methods_and_checks": ["Our own mean-field simulations of thermal ALD on one face of the film, every 25 °C from 50 to 650 °C, with rate constants from plane-wave DFT: rev-vdW-DF2's structures and vibrations, and each functional's single points. Doses are 10 Pa of the precursor for 2 s and 100 Pa of each co-reactant for 10 s. optB88-vdW is close kin to rev-vdW-DF2, and RPBE has no dispersion, which can give a molecule a false barrier to landing. The model has only the film's own surface and buries free carbon only where a quantity says so, so it can miss the decomposition that ends a real window. It assumes that by-products never return, so that an uphill cycle can run, that a dose of Si or B limits itself, and that just one layer of a compound film can react in a cycle, and mixes freely. It also assumes that H and a co-reactant's own species don't crowd the precursor's, though in DFT's layers they do. Many windows rest on that, so a note gives rev-vdW-DF2's value with shared crowding where it differs. Each cycle has its own list of steps, whose choice can change a carbon-bearing precursor's growth hundreds of times, and decide whether there is any. A full layer can jam, since a step's products need their whole size in it, which can give a false lack of growth. Growth can be very sensitive to those sizes: making one residue 7% smaller cut one cycle's a hundredfold, and giving fragments that differ only in H their own sizes, in place of one, moved some onsets by over 200 K, in several functionals alike. Growth counts as the film's where it's near its composition, the precursor doesn't go on depositing with its residues, and no one foreign solid stays favoured, with over one atom a nm² of its foreign elements on the face, through all the doses (in unlimited growth, the precursor's) of the last cycle, or of most of the last ones where they swing. One usually is after some dose, so a real film may be impure. Growth doesn't count as self-limited where a longer dose of the precursor, or of a co-reactant with Al or Zn, was found to raise the deposit steeply, to several layers. All four functionals put every checked deposition from a halide, a carbonyl or RuO4 too far uphill, by about half of its enthalpy's mean size, so a lack of growth, or etching, may be false even where they agree. This model missed our pass mark against published processes (70% of each outcome right, and temperatures within 50 K, better than guessing their median and 75% in order). So did an earlier version, whose cases guided its changes. It ran at its own doses, on flat faces, and is fitted to no case, but wasn't built blind to any. Growth counted, self-limited or not, at any temperature that the paper tried, unless one foreign solid stayed favoured. The figures are rev-vdW-DF2's. Its new cases are too few for a pass. Of 6 processes that grew the metal, it grew it in 3, but all of those are just old cases with one more dose. In 6 that grew an oxide or a nitride, it grew no metal, but nothing else either. For 7 precursors, its temperatures of decomposition were a mean 219 K from the published ones (42% of the absolute temperature; +162 K with its sign), or 120 K (23%; +40 K) if their carbon can become graphite, against 85 K for guessing their median. Many of the published ones are only upper bounds, and one is disputed. On the old cases, which are no test of the changes, it grew the metal in 19 of the 24 that did (RPBE in 4, and rev-vdW-DF2 in 2 if every adsorbate crowds every other), and wrongly in 3 of the 11 that didn't. It was off by 78 K (16%; +58 K) in 18 lowest reported temperatures of growth, against 47 K for guessing, and by 267 K (50%; +255 K) in 8 of decomposition, or 126 K (24%; +37 K) with graphite, against 86 K. Temperatures outside 50 to 650 °C count as those ends, and without graphite 9 of the 15 precursors didn't decompose below 650 °C. Most of the processes that grew the metal burn the ligands of Ru, Rh or Ir, and none confirms the model's growth from a chloride, or of a silicide or an aluminide. The model also missed our pass mark on published processes for Co, Cu, Ni, Pt, W and four nitrides, with no silicide or aluminide among them. They were listed beforehand, but the model was then changed after runs on closely related cycles, and a few weren't calculated. In rev-vdW-DF2 it grew the metal in 13 of 15 that did (7 if every adsorbate crowds every other, and 4 in RPBE), though two of those were only a Cu precursor's own decomposition. The count stayed at 13 until more of nitrogen's steps were added, which made it 14, but that came after these results had been seen, so the gain is no test. It grew the metal in just 2 of 12 more that had been set aside as poorer tests. It grew a conducting nitride in 2 of 10 that did, and only from 450 °C. Of 28 that gave an oxide, another nitride or nothing, it wrongly grew the conductor in 11 (4 with that crowding), and nothing in 14. With O₂ or O₃ as the only co-reactant, all 12 processes of Co, Cu, Ni and W really gave oxides, but it gave the metal in 7. It was off by a mean 122 K (23% of the absolute temperature; +89 K with its sign) in 11 lowest reported temperatures of growth, most of all on the nitrides, against 79 K for guessing their median. In 11 temperatures of decomposition, many only bounds and none on Cu or Ni, it was off by 264 K (51%; +264 K), or 135 K (26%; +84 K) with graphite, against 66 K. Those figures count as 650 °C the 2 that didn't grow below that, and the 7 that didn't decompose (1 with graphite)."], "members": [{"member": "Mo₃Si(110)", "note": "No temperature can be given in rev-vdW-DF2, r²SCAN+rVV10 and RPBE. Any metal from the precursor by itself grows at this compound face's rates, though it would soon cover the face, so such growth may be false. The precursor's carbon has no sink in the model's main runs, so any that stays shuts the face, and limits the growth by assumption. A lack of deposition by the precursor alone, or a window's upper end, is therefore no sign that it's stable. In the other limit, if its carbon can also become graphite with no barrier, which may be too easy, the precursor alone still stops up to 650 °C in rev-vdW-DF2. Other residues, or fragments that don't reach bare C, can still shut the face, so that is no sign of stability either.", "optB88-vdW": 873.0}, {"member": "Mo₅Si₃(110)", "note": "No temperature can be given in RPBE. Any metal from the precursor by itself grows at this compound face's rates, though it would soon cover the face, so such growth may be false. The precursor's carbon has no sink in the model's main runs, so any that stays shuts the face, and limits the growth by assumption. A lack of deposition by the precursor alone, or a window's upper end, is therefore no sign that it's stable. In the other limit, if its carbon can also become graphite with no barrier, which may be too easy, the precursor alone first goes on depositing at 450 °C in rev-vdW-DF2. Only bare C atoms and chains become graphite, so any other fragments can jam the face, and delay that by over 100 K.", "rev-vdW-DF2": 723.0, "r²SCAN+rVV10": 648.0}, {"member": "hexagonal MoSi₂(10-11)", "note": "No temperature can be given in rev-vdW-DF2, r²SCAN+rVV10, optB88-vdW and RPBE. The precursor's carbon has no sink in the model's main runs, so any that stays shuts the face, and limits the growth by assumption. A lack of deposition by the precursor alone, or a window's upper end, is therefore no sign that it's stable. In the other limit, if its carbon can also become graphite with no barrier, which may be too easy, the precursor alone still stops up to 650 °C in rev-vdW-DF2. Other residues, or fragments that don't reach bare C, can still shut the face, so that is no sign of stability either."}, {"member": "tetragonal MoSi₂(110)", "note": "No temperature can be given in RPBE. Any metal from the precursor by itself grows at this compound face's rates, though it would soon cover the face, so such growth may be false. The precursor's carbon has no sink in the model's main runs, so any that stays shuts the face, and limits the growth by assumption. A lack of deposition by the precursor alone, or a window's upper end, is therefore no sign that it's stable. In the other limit, if its carbon can also become graphite with no barrier, which may be too easy, the precursor alone first goes on depositing at 225 °C in rev-vdW-DF2. Only bare C atoms and chains become graphite, so any other fragments can jam the face, and delay that by over 100 K.", "rev-vdW-DF2": 498.0, "r²SCAN+rVV10": 523.0, "optB88-vdW": 498.0}, {"member": "tetragonal MoSi₂(112)", "note": "No temperature can be given in rev-vdW-DF2, r²SCAN+rVV10, optB88-vdW and RPBE. The precursor's carbon has no sink in the model's main runs, so any that stays shuts the face, and limits the growth by assumption. A lack of deposition by the precursor alone, or a window's upper end, is therefore no sign that it's stable. In the other limit, if its carbon can also become graphite with no barrier, which may be too easy, the precursor alone still stops up to 650 °C in rev-vdW-DF2. Other residues, or fragments that don't reach bare C, can still shut the face, so that is no sign of stability either."}]}, {"quantity": "the lowest temperature at which the precursor by itself goes on depositing if its carbon can also become graphite with no barrier, in K", "methods_and_checks": ["Our own mean-field simulations of thermal ALD on one face of the film, every 25 °C from 50 to 650 °C, with rate constants from plane-wave DFT: rev-vdW-DF2's structures and vibrations, and each functional's single points. Doses are 10 Pa of the precursor for 2 s and 100 Pa of each co-reactant for 10 s. optB88-vdW is close kin to rev-vdW-DF2, and RPBE has no dispersion, which can give a molecule a false barrier to landing. The model has only the film's own surface and buries free carbon only where a quantity says so, so it can miss the decomposition that ends a real window. It assumes that by-products never return, so that an uphill cycle can run, that a dose of Si or B limits itself, and that just one layer of a compound film can react in a cycle, and mixes freely. It also assumes that H and a co-reactant's own species don't crowd the precursor's, though in DFT's layers they do. Many windows rest on that, so a note gives rev-vdW-DF2's value with shared crowding where it differs. Each cycle has its own list of steps, whose choice can change a carbon-bearing precursor's growth hundreds of times, and decide whether there is any. A full layer can jam, since a step's products need their whole size in it, which can give a false lack of growth. Growth can be very sensitive to those sizes: making one residue 7% smaller cut one cycle's a hundredfold, and giving fragments that differ only in H their own sizes, in place of one, moved some onsets by over 200 K, in several functionals alike. Growth counts as the film's where it's near its composition, the precursor doesn't go on depositing with its residues, and no one foreign solid stays favoured, with over one atom a nm² of its foreign elements on the face, through all the doses (in unlimited growth, the precursor's) of the last cycle, or of most of the last ones where they swing. One usually is after some dose, so a real film may be impure. Growth doesn't count as self-limited where a longer dose of the precursor, or of a co-reactant with Al or Zn, was found to raise the deposit steeply, to several layers. All four functionals put every checked deposition from a halide, a carbonyl or RuO4 too far uphill, by about half of its enthalpy's mean size, so a lack of growth, or etching, may be false even where they agree. This model missed our pass mark against published processes (70% of each outcome right, and temperatures within 50 K, better than guessing their median and 75% in order). So did an earlier version, whose cases guided its changes. It ran at its own doses, on flat faces, and is fitted to no case, but wasn't built blind to any. Growth counted, self-limited or not, at any temperature that the paper tried, unless one foreign solid stayed favoured. The figures are rev-vdW-DF2's. Its new cases are too few for a pass. Of 6 processes that grew the metal, it grew it in 3, but all of those are just old cases with one more dose. In 6 that grew an oxide or a nitride, it grew no metal, but nothing else either. For 7 precursors, its temperatures of decomposition were a mean 219 K from the published ones (42% of the absolute temperature; +162 K with its sign), or 120 K (23%; +40 K) if their carbon can become graphite, against 85 K for guessing their median. Many of the published ones are only upper bounds, and one is disputed. On the old cases, which are no test of the changes, it grew the metal in 19 of the 24 that did (RPBE in 4, and rev-vdW-DF2 in 2 if every adsorbate crowds every other), and wrongly in 3 of the 11 that didn't. It was off by 78 K (16%; +58 K) in 18 lowest reported temperatures of growth, against 47 K for guessing, and by 267 K (50%; +255 K) in 8 of decomposition, or 126 K (24%; +37 K) with graphite, against 86 K. Temperatures outside 50 to 650 °C count as those ends, and without graphite 9 of the 15 precursors didn't decompose below 650 °C. Most of the processes that grew the metal burn the ligands of Ru, Rh or Ir, and none confirms the model's growth from a chloride, or of a silicide or an aluminide. The model also missed our pass mark on published processes for Co, Cu, Ni, Pt, W and four nitrides, with no silicide or aluminide among them. They were listed beforehand, but the model was then changed after runs on closely related cycles, and a few weren't calculated. In rev-vdW-DF2 it grew the metal in 13 of 15 that did (7 if every adsorbate crowds every other, and 4 in RPBE), though two of those were only a Cu precursor's own decomposition. The count stayed at 13 until more of nitrogen's steps were added, which made it 14, but that came after these results had been seen, so the gain is no test. It grew the metal in just 2 of 12 more that had been set aside as poorer tests. It grew a conducting nitride in 2 of 10 that did, and only from 450 °C. Of 28 that gave an oxide, another nitride or nothing, it wrongly grew the conductor in 11 (4 with that crowding), and nothing in 14. With O₂ or O₃ as the only co-reactant, all 12 processes of Co, Cu, Ni and W really gave oxides, but it gave the metal in 7. It was off by a mean 122 K (23% of the absolute temperature; +89 K with its sign) in 11 lowest reported temperatures of growth, most of all on the nitrides, against 79 K for guessing their median. In 11 temperatures of decomposition, many only bounds and none on Cu or Ni, it was off by 264 K (51%; +264 K), or 135 K (26%; +84 K) with graphite, against 66 K. Those figures count as 650 °C the 2 that didn't grow below that, and the 7 that didn't decompose (1 with graphite)."], "members": [{"member": "Mo₃Si(110)", "note": "No temperature can be given in rev-vdW-DF2, r²SCAN+rVV10 and RPBE. Any metal from the precursor by itself grows at this compound face's rates, though it would soon cover the face, so such growth may be false. The precursor's carbon has no sink in the model's main runs, so any that stays shuts the face, and limits the growth by assumption. A lack of deposition by the precursor alone, or a window's upper end, is therefore no sign that it's stable. In the other limit, if its carbon can also become graphite with no barrier, which may be too easy, the precursor alone still stops up to 650 °C in rev-vdW-DF2. Other residues, or fragments that don't reach bare C, can still shut the face, so that is no sign of stability either.", "optB88-vdW": 873.0}, {"member": "Mo₅Si₃(110)", "note": "No temperature can be given in RPBE. Any metal from the precursor by itself grows at this compound face's rates, though it would soon cover the face, so such growth may be false. The precursor's carbon has no sink in the model's main runs, so any that stays shuts the face, and limits the growth by assumption. A lack of deposition by the precursor alone, or a window's upper end, is therefore no sign that it's stable. In the other limit, if its carbon can also become graphite with no barrier, which may be too easy, the precursor alone first goes on depositing at 450 °C in rev-vdW-DF2. Only bare C atoms and chains become graphite, so any other fragments can jam the face, and delay that by over 100 K.", "rev-vdW-DF2": 723.0, "r²SCAN+rVV10": 648.0}, {"member": "hexagonal MoSi₂(10-11)", "note": "No temperature can be given in rev-vdW-DF2, r²SCAN+rVV10, optB88-vdW and RPBE. The precursor's carbon has no sink in the model's main runs, so any that stays shuts the face, and limits the growth by assumption. A lack of deposition by the precursor alone, or a window's upper end, is therefore no sign that it's stable. In the other limit, if its carbon can also become graphite with no barrier, which may be too easy, the precursor alone still stops up to 650 °C in rev-vdW-DF2. Other residues, or fragments that don't reach bare C, can still shut the face, so that is no sign of stability either."}, {"member": "tetragonal MoSi₂(110)", "note": "No temperature can be given in RPBE. Any metal from the precursor by itself grows at this compound face's rates, though it would soon cover the face, so such growth may be false. The precursor's carbon has no sink in the model's main runs, so any that stays shuts the face, and limits the growth by assumption. A lack of deposition by the precursor alone, or a window's upper end, is therefore no sign that it's stable. In the other limit, if its carbon can also become graphite with no barrier, which may be too easy, the precursor alone first goes on depositing at 225 °C in rev-vdW-DF2. Only bare C atoms and chains become graphite, so any other fragments can jam the face, and delay that by over 100 K.", "rev-vdW-DF2": 498.0, "r²SCAN+rVV10": 523.0, "optB88-vdW": 498.0}, {"member": "tetragonal MoSi₂(112)", "note": "No temperature can be given in rev-vdW-DF2, r²SCAN+rVV10, optB88-vdW and RPBE. The precursor's carbon has no sink in the model's main runs, so any that stays shuts the face, and limits the growth by assumption. A lack of deposition by the precursor alone, or a window's upper end, is therefore no sign that it's stable. In the other limit, if its carbon can also become graphite with no barrier, which may be too easy, the precursor alone still stops up to 650 °C in rev-vdW-DF2. Other residues, or fragments that don't reach bare C, can still shut the face, so that is no sign of stability either."}]}, {"quantity": "the width of the film's window of self-limited growth up to 400 °C, in K (25 for each temperature in it)", "methods_and_checks": ["Our own mean-field simulations of thermal ALD on one face of the film, every 25 °C from 50 to 650 °C, with rate constants from plane-wave DFT: rev-vdW-DF2's structures and vibrations, and each functional's single points. Doses are 10 Pa of the precursor for 2 s and 100 Pa of each co-reactant for 10 s. optB88-vdW is close kin to rev-vdW-DF2, and RPBE has no dispersion, which can give a molecule a false barrier to landing. The model has only the film's own surface and buries free carbon only where a quantity says so, so it can miss the decomposition that ends a real window. It assumes that by-products never return, so that an uphill cycle can run, that a dose of Si or B limits itself, and that just one layer of a compound film can react in a cycle, and mixes freely. It also assumes that H and a co-reactant's own species don't crowd the precursor's, though in DFT's layers they do. Many windows rest on that, so a note gives rev-vdW-DF2's value with shared crowding where it differs. Each cycle has its own list of steps, whose choice can change a carbon-bearing precursor's growth hundreds of times, and decide whether there is any. A full layer can jam, since a step's products need their whole size in it, which can give a false lack of growth. Growth can be very sensitive to those sizes: making one residue 7% smaller cut one cycle's a hundredfold, and giving fragments that differ only in H their own sizes, in place of one, moved some onsets by over 200 K, in several functionals alike. Growth counts as the film's where it's near its composition, the precursor doesn't go on depositing with its residues, and no one foreign solid stays favoured, with over one atom a nm² of its foreign elements on the face, through all the doses (in unlimited growth, the precursor's) of the last cycle, or of most of the last ones where they swing. One usually is after some dose, so a real film may be impure. Growth doesn't count as self-limited where a longer dose of the precursor, or of a co-reactant with Al or Zn, was found to raise the deposit steeply, to several layers. All four functionals put every checked deposition from a halide, a carbonyl or RuO4 too far uphill, by about half of its enthalpy's mean size, so a lack of growth, or etching, may be false even where they agree. This model missed our pass mark against published processes (70% of each outcome right, and temperatures within 50 K, better than guessing their median and 75% in order). So did an earlier version, whose cases guided its changes. It ran at its own doses, on flat faces, and is fitted to no case, but wasn't built blind to any. Growth counted, self-limited or not, at any temperature that the paper tried, unless one foreign solid stayed favoured. The figures are rev-vdW-DF2's. Its new cases are too few for a pass. Of 6 processes that grew the metal, it grew it in 3, but all of those are just old cases with one more dose. In 6 that grew an oxide or a nitride, it grew no metal, but nothing else either. For 7 precursors, its temperatures of decomposition were a mean 219 K from the published ones (42% of the absolute temperature; +162 K with its sign), or 120 K (23%; +40 K) if their carbon can become graphite, against 85 K for guessing their median. Many of the published ones are only upper bounds, and one is disputed. On the old cases, which are no test of the changes, it grew the metal in 19 of the 24 that did (RPBE in 4, and rev-vdW-DF2 in 2 if every adsorbate crowds every other), and wrongly in 3 of the 11 that didn't. It was off by 78 K (16%; +58 K) in 18 lowest reported temperatures of growth, against 47 K for guessing, and by 267 K (50%; +255 K) in 8 of decomposition, or 126 K (24%; +37 K) with graphite, against 86 K. Temperatures outside 50 to 650 °C count as those ends, and without graphite 9 of the 15 precursors didn't decompose below 650 °C. Most of the processes that grew the metal burn the ligands of Ru, Rh or Ir, and none confirms the model's growth from a chloride, or of a silicide or an aluminide. The model also missed our pass mark on published processes for Co, Cu, Ni, Pt, W and four nitrides, with no silicide or aluminide among them. They were listed beforehand, but the model was then changed after runs on closely related cycles, and a few weren't calculated. In rev-vdW-DF2 it grew the metal in 13 of 15 that did (7 if every adsorbate crowds every other, and 4 in RPBE), though two of those were only a Cu precursor's own decomposition. The count stayed at 13 until more of nitrogen's steps were added, which made it 14, but that came after these results had been seen, so the gain is no test. It grew the metal in just 2 of 12 more that had been set aside as poorer tests. It grew a conducting nitride in 2 of 10 that did, and only from 450 °C. Of 28 that gave an oxide, another nitride or nothing, it wrongly grew the conductor in 11 (4 with that crowding), and nothing in 14. With O₂ or O₃ as the only co-reactant, all 12 processes of Co, Cu, Ni and W really gave oxides, but it gave the metal in 7. It was off by a mean 122 K (23% of the absolute temperature; +89 K with its sign) in 11 lowest reported temperatures of growth, most of all on the nitrides, against 79 K for guessing their median. In 11 temperatures of decomposition, many only bounds and none on Cu or Ni, it was off by 264 K (51%; +264 K), or 135 K (26%; +84 K) with graphite, against 66 K. Those figures count as 650 °C the 2 that didn't grow below that, and the 7 that didn't decompose (1 with graphite)."], "members": [{"member": "Mo₃Si(110)", "note": "Any metal from the precursor by itself grows at this compound face's rates, though it would soon cover the face, so such growth may be false. The precursor's carbon has no sink in the model's main runs, so any that stays shuts the face, and limits the growth by assumption. A lack of deposition by the precursor alone, or a window's upper end, is therefore no sign that it's stable. In the other limit, if its carbon can also become graphite with no barrier, which may be too easy, the precursor alone still stops up to 650 °C in rev-vdW-DF2. Other residues, or fragments that don't reach bare C, can still shut the face, so that is no sign of stability either.", "rev-vdW-DF2": 0.0, "r²SCAN+rVV10": 0.0, "optB88-vdW": 0.0, "RPBE": 0.0}, {"member": "Mo₅Si₃(110)", "note": "Any metal from the precursor by itself grows at this compound face's rates, though it would soon cover the face, so such growth may be false. The precursor's carbon has no sink in the model's main runs, so any that stays shuts the face, and limits the growth by assumption. A lack of deposition by the precursor alone, or a window's upper end, is therefore no sign that it's stable. In the other limit, if its carbon can also become graphite with no barrier, which may be too easy, the precursor alone first goes on depositing at 450 °C in rev-vdW-DF2. Only bare C atoms and chains become graphite, so any other fragments can jam the face, and delay that by over 100 K.", "rev-vdW-DF2": 0.0, "r²SCAN+rVV10": 0.0, "optB88-vdW": 0.0, "RPBE": 0.0}, {"member": "hexagonal MoSi₂(10-11)", "note": "The precursor's carbon has no sink in the model's main runs, so any that stays shuts the face, and limits the growth by assumption. A lack of deposition by the precursor alone, or a window's upper end, is therefore no sign that it's stable. In the other limit, if its carbon can also become graphite with no barrier, which may be too easy, the precursor alone still stops up to 650 °C in rev-vdW-DF2. Other residues, or fragments that don't reach bare C, can still shut the face, so that is no sign of stability either.", "rev-vdW-DF2": 0.0, "r²SCAN+rVV10": 0.0, "optB88-vdW": 0.0, "RPBE": 0.0}, {"member": "tetragonal MoSi₂(110)", "note": "Any metal from the precursor by itself grows at this compound face's rates, though it would soon cover the face, so such growth may be false. The precursor's carbon has no sink in the model's main runs, so any that stays shuts the face, and limits the growth by assumption. A lack of deposition by the precursor alone, or a window's upper end, is therefore no sign that it's stable. In the other limit, if its carbon can also become graphite with no barrier, which may be too easy, the precursor alone first goes on depositing at 225 °C in rev-vdW-DF2. Only bare C atoms and chains become graphite, so any other fragments can jam the face, and delay that by over 100 K. In rev-vdW-DF2 at 375 to 400 °C a dose converts or removes nearly all of the main solid in the one layer within reach, so with a deeper reach it might go on.", "rev-vdW-DF2": 0.0, "r²SCAN+rVV10": 0.0, "optB88-vdW": 0.0, "RPBE": 0.0}, {"member": "tetragonal MoSi₂(112)", "note": "The precursor's carbon has no sink in the model's main runs, so any that stays shuts the face, and limits the growth by assumption. A lack of deposition by the precursor alone, or a window's upper end, is therefore no sign that it's stable. In the other limit, if its carbon can also become graphite with no barrier, which may be too easy, the precursor alone still stops up to 650 °C in rev-vdW-DF2. Other residues, or fragments that don't reach bare C, can still shut the face, so that is no sign of stability either. Near or below the simulated amounts of Si*, DFT's layers rebuild the face or react, so their saturation is unsure, and a real face may go on reacting.", "rev-vdW-DF2": 0.0, "r²SCAN+rVV10": 0.0, "optB88-vdW": 0.0, "RPBE": 0.0}], "agreement": {"margin": 25.0, "all methods but RPBE": {"on_each_member's_sign": {"agree": 0, "disagree": 0, "too_close_to_tell": 5}, "on_each_pair's_order": {"agree": 0, "disagree": 0, "too_close_to_tell": 10}}, "all methods": {"on_each_member's_sign": {"agree": 0, "disagree": 0, "too_close_to_tell": 5}, "on_each_pair's_order": {"agree": 0, "disagree": 0, "too_close_to_tell": 10}}, "r²SCAN+rVV10 against rev-vdW-DF2": {"on_each_member's_sign": {"agree": 0, "disagree": 0, "too_close_to_tell": 5}, "on_each_pair's_order": {"agree": 0, "disagree": 0, "too_close_to_tell": 10}, "mean_difference": 0.0, "mean_absolute_difference_as_percent_of_the_mean_size": null, "mean_absolute_difference_in_changes_between_members_as_percent_of_their_mean_size": null}, "optB88-vdW against rev-vdW-DF2": {"on_each_member's_sign": {"agree": 0, "disagree": 0, "too_close_to_tell": 5}, "on_each_pair's_order": {"agree": 0, "disagree": 0, "too_close_to_tell": 10}, "mean_difference": 0.0, "mean_absolute_difference_as_percent_of_the_mean_size": null, "mean_absolute_difference_in_changes_between_members_as_percent_of_their_mean_size": null}, "RPBE against rev-vdW-DF2": {"on_each_member's_sign": {"agree": 0, "disagree": 0, "too_close_to_tell": 5}, "on_each_pair's_order": {"agree": 0, "disagree": 0, "too_close_to_tell": 10}, "mean_difference": 0.0, "mean_absolute_difference_as_percent_of_the_mean_size": null, "mean_absolute_difference_in_changes_between_members_as_percent_of_their_mean_size": null}}}]}